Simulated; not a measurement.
{"material": "P6₃/mmc WB₂(0001) on Cmcm KCuO₂(110)", "family": "metals on semiconductors and insulators", "design": {"substrate": "KCuO2", "film": "WB2", "fit": 1}, "method": "One abrupt interface between two stoichiometric slabs in vacuum, at 0 K, with the film strained to the substrate. Each crystal was relaxed beforehand in r²SCAN+rVV10 in VASP. The learned potential PET-MAD ranked its faces and endings, and with D3 chose the arrangement, and but for a ferromagnet set the film's thinning and inner displacements and each slab's far face, which DFT holds as they are. r²SCAN+rVV10 in our DFT code (PAW, 480 eV, dipole correction) relaxed up to 6 Å on each side of the interface, and the same atoms of each slab alone, for up to three pairs of endings. The values are those of the pair with the highest work of separation less what its two cuts cost in the potential. Band edges are those of the unstrained bulk crystals in HSE06, plus any spin–orbit shift from r²SCAN in VASP, lined up by the atoms' potentials in each slab's middle, and followed to the interface along any field there.", "check_against_measurements": {"summary": "The barriers were compared with published measurements on 249 pairs, whatever face was measured and with a pair's two barriers related by its measured gap, and were 0.45 eV off for electrons and 0.53 for holes (root mean square), with the largest misses on wide gaps. Their differences between two substrates under one metal beat predicting none, though for electrons only narrowly without the gaps of over 5 eV, but those between two metals on one substrate didn't: they were 0.44 eV off against 0.38, though 70% of those measured at 0.2 eV or more had the right sign. The works were compared with those of 62 pairs, mostly from liquid drops on ceramics or glass and then raised by 28% (the median by which the solid metals' calculated surface energies exceed their liquids' measured surface tensions), and were 0.76 J/m² too high on average, most of all on nitrides, SiC and diamond, and their differences were worse than predicting none (1.04 against 0.54 J/m²). The dipole is unchecked. Where two metals' barriers were calculated to differ by 0.65 eV or more, the measured difference was typically a third of that, so a ranking of metals is the calculation's, and may not hold in real contacts. The 25 electron barriers that were calculated at 0.6 eV or less, with 1.5 eV or more for holes, were 0.5 eV too low on average. About a fifth of the library was added after this comparison: most of its magnets, ordered alloys and semimetals, every crystal of over 24 atoms, and those with Pr, Nd or a noble gas. Eleven electron barriers with those metals, seven of them Cr's, were then 0.77 eV off, or 0.43 without Cr on BN, which was 2.2 eV too low. Three more were stopped unfinished.", "properties": {"electron barrier": {"bar": "missed, with an error in a change of substrate of 0.63 eV, against a bar of 0.40 and 1.31 for predicting no change", "least_change_taken_as_resolved": "0.65 eV"}, "hole barrier": {"bar": "missed, with an error in a change of substrate of 0.80 eV, against a bar of 0.40 and 1.71 for predicting no change", "least_change_taken_as_resolved": "0.8 eV"}}, "failed": {"a barrier's change between two metals on one substrate": "an error of 0.44 eV, against a bar of 0.40 and 0.38 for predicting no change", "work of separation": "an error in a change of 1.04 J/m², against a bar of 0.45 and 0.54 for predicting no change"}}, "warnings": ["Nothing tests whether the two crystals would react, or whether this interface could be grown. Other faces, endings or oxygen contents can give very different values."], "caution": "Some of these results are doubtful; see the notes after them.", "substrate": {"formula": "KCuO2", "space_group": "Cmcm", "lattice_lengths_A": [4.301, 11.591, 5.406], "face": "(110)", "cells_in_the_ending": 1, "outer_planes_before_relaxing": "K, O₂ at 0.8 Å, Cu₂ at 1.2 Å, O₂ at 1.6 Å", "hse06_gap_eV": 2.94, "spin_orbit_coupling_included": true, "bare_ionisation_energy_eV": 5.12, "bare_electron_affinity_eV": 2.18}, "film": {"formula": "WB2", "space_group": "P6_3/mmc", "lattice_lengths_A": [3.006, 3.006, 13.93], "face": "(0001)", "cells_in_the_ending": 1, "outer_planes_before_relaxing": "W, B at 1.6 Å, B at 2.2 Å", "bare_work_function_eV": 4.87}, "fit": "4 cells of WB₂(0001) on 1 of KCuO₂(110), with [1-100] along [001], in 33.4 Å² and 96 atoms; the film is strained by +3.8% and +2.8% in the plane and −1.6% along its normal", "values": {"electron_barrier_eV": 0.47, "hole_barrier_eV": 2.47, "work_of_separation_J_per_m2": 5.25, "shortest_distance_across_A": 2.11, "interface_dipole_eV": 2.22}, "standard_errors": {"electron_barrier_eV": 0.2, "hole_barrier_eV": 0.2}, "definitions": {"electron_barrier_eV": "The substrate's conduction edge less the Fermi level.", "hole_barrier_eV": "The Fermi level less the substrate's valence edge.", "work_of_separation_J_per_m2": "The energy to part the interface into two relaxed slabs, with the film still strained.", "shortest_distance_across_A": "The shortest distance between an atom of the substrate and one of the film.", "interface_dipole_eV": "How far joining raises the film's levels against the substrate's, from where a common vacuum level puts them.", "standard_errors": "Rough allowances for tied endings, a field in a slab or charge in r²SCAN's bands. They aren't statistical, and leave out the method's own error."}, "search": ["the learned potential PET-MAD, with D3's dispersion, relaxed 32 placings of 2 pairs of endings, and has a work of separation of 5.64 J/m² for this one", "KCuO₂ ends, before relaxing and in one cell of its face, in K, O₂ at 0.8 Å, Cu₂ at 1.2 Å, O₂ at 1.6 Å", "WB₂ ends, before relaxing and in one cell of its face, in W, B at 1.6 Å, B at 2.2 Å"], "other_endings": [], "bonding": "shortest distance across 2.11 Å (W–O, the film's atom first); contacts within 1.17 times their covalent radii and 0.7 Å of both atoms' shortest: W–O 26.9 per nm² at 2.11–2.30 Å, W–Cu 12.0 per nm² at 2.55–2.83 Å", "structure": {"cell_A": [[5.406, 0.0, 0.0], [0.0, 6.181, 0.0], [0.0, 0.0, 50.4]], "symbols": "K O O Cu Cu O O K K O O Cu Cu O O K K O O Cu Cu O O K K O O Cu Cu O O K K O O Cu Cu O O K K O O Cu Cu O O K B B W B B W B B W B B W B B W B B W B B W B B W B B W B B W B B W B B W B B W B B W B B W B B W", "substrate_atoms": 48, "positions_from_the_learned_potential_A": [[4.06, 0.86, 7.11], [2.69, 5.05, 8.01], [0.02, 5.05, 8.0], [4.06, 3.89, 8.25], [1.35, 3.85, 8.25], [2.72, 2.69, 8.54], [5.4, 2.68, 8.54], [1.35, 0.64, 9.56], [4.06, 2.69, 11.13], [2.68, 0.6, 11.98], [0.03, 0.6, 11.98], [4.05, 5.66, 12.4], [1.35, 5.6, 12.42], [2.73, 4.48, 12.83], [5.38, 4.48, 12.83], [1.35, 2.37, 13.62], [4.05, 4.21, 15.23], [2.68, 2.09, 16.01], [0.03, 2.09, 16.01], [4.05, 0.97, 16.43], [1.35, 0.92, 16.45], [2.73, 5.98, 16.87], [5.38, 5.98, 16.87], [1.35, 3.86, 17.65], [4.05, 5.7, 19.26], [2.68, 3.59, 20.05], [0.03, 3.59, 20.05], [4.05, 2.47, 20.46], [1.35, 2.41, 20.48], [2.73, 1.29, 20.9], [5.38, 1.29, 20.9], [1.35, 5.36, 21.68], [4.05, 1.02, 23.29], [2.68, 5.08, 24.08], [0.03, 5.08, 24.08], [4.05, 3.96, 24.49], [1.35, 3.91, 24.52], [2.73, 2.86, 25.11], [5.38, 2.84, 25.05], [1.33, 0.72, 25.31], [4.22, 2.24, 27.38], [2.61, 1.53, 29.89], [0.29, 0.1, 27.59], [5.07, 5.94, 29.32], [1.6, 0.86, 28.54], [5.2, 2.95, 29.92], [2.54, 4.44, 29.95], [1.55, 4.03, 27.58], [3.42, 2.94, 43.27], [5.22, 2.94, 43.29], [4.32, 4.49, 41.75], [5.22, 2.94, 40.18], [4.32, 4.49, 39.53], [5.22, 2.94, 37.97], [3.42, 2.94, 36.43], [4.32, 4.49, 36.43], [5.23, 2.94, 34.91], [4.33, 4.5, 33.33], [5.23, 2.94, 32.68], [4.27, 4.43, 31.17], [3.42, 6.03, 43.27], [5.22, 6.03, 43.29], [4.32, 1.4, 41.75], [5.22, 6.03, 40.18], [4.32, 1.39, 39.53], [5.22, 6.03, 37.97], [3.42, 6.03, 36.43], [4.32, 1.4, 36.43], [5.22, 6.03, 34.9], [4.33, 1.39, 33.32], [5.23, 6.03, 32.63], [4.32, 1.45, 31.16], [0.71, 4.49, 43.27], [2.52, 4.49, 43.29], [1.62, 6.03, 41.75], [2.52, 4.49, 40.18], [1.62, 6.03, 39.53], [2.52, 4.49, 37.97], [0.72, 4.49, 36.43], [1.62, 6.03, 36.43], [2.52, 4.49, 34.91], [1.61, 6.03, 33.32], [2.51, 4.49, 32.68], [1.68, 6.0, 31.17], [0.71, 1.4, 43.27], [2.52, 1.4, 43.29], [1.62, 2.94, 41.75], [2.52, 1.4, 40.18], [1.62, 2.94, 39.53], [2.52, 1.4, 37.97], [0.72, 1.4, 36.43], [1.62, 2.94, 36.43], [2.52, 1.39, 34.9], [1.62, 2.94, 33.34], [2.52, 1.39, 32.65], [1.59, 2.96, 31.17]], "relaxed_positions_A": [[4.06, 0.86, 7.11], [2.69, 5.05, 8.01], [0.02, 5.05, 8.0], [4.06, 3.89, 8.25], [1.35, 3.85, 8.25], [2.72, 2.69, 8.54], [5.4, 2.68, 8.54], [1.35, 0.64, 9.56], [4.06, 2.69, 11.13], [2.68, 0.6, 11.98], [0.03, 0.6, 11.98], [4.05, 5.66, 12.4], [1.35, 5.6, 12.42], [2.73, 4.48, 12.83], [5.38, 4.48, 12.83], [1.35, 2.37, 13.62], [4.05, 4.21, 15.23], [2.68, 2.09, 16.01], [0.03, 2.09, 16.01], [4.05, 0.97, 16.43], [1.35, 0.92, 16.45], [2.73, 5.98, 16.87], [5.38, 5.98, 16.87], [1.35, 3.86, 17.65], [4.05, 5.7, 19.26], [2.68, 3.59, 20.05], [0.03, 3.59, 20.05], [4.05, 2.47, 20.46], [1.35, 2.41, 20.48], [2.73, 1.29, 20.9], [5.38, 1.29, 20.9], [1.35, 5.36, 21.68], [4.05, 1.02, 23.29], [2.68, 5.08, 24.08], [0.03, 5.08, 24.08], [4.05, 3.96, 24.49], [1.35, 3.91, 24.52], [2.74, 2.85, 25.14], [5.38, 2.83, 25.06], [1.34, 0.72, 25.29], [4.21, 2.2, 27.35], [2.58, 1.5, 29.92], [0.33, 0.09, 27.55], [5.06, 5.93, 29.27], [1.61, 0.84, 28.54], [5.19, 2.93, 29.95], [2.5, 4.43, 29.99], [1.53, 3.98, 27.57], [3.41, 2.92, 43.29], [5.21, 2.92, 43.3], [4.31, 4.47, 41.77], [5.21, 2.92, 40.2], [4.31, 4.47, 39.55], [5.21, 2.92, 37.99], [3.41, 2.92, 36.45], [4.31, 4.47, 36.45], [5.22, 2.92, 34.92], [4.32, 4.48, 33.33], [5.21, 2.92, 32.68], [4.27, 4.42, 31.17], [3.41, 6.01, 43.29], [5.21, 6.01, 43.3], [4.31, 1.38, 41.77], [5.21, 6.01, 40.2], [4.31, 1.38, 39.55], [5.21, 6.01, 37.99], [3.41, 6.01, 36.45], [4.31, 1.38, 36.45], [5.21, 6.01, 34.92], [4.32, 1.36, 33.32], [5.22, 6.01, 32.62], [4.31, 1.41, 31.17], [0.7, 4.47, 43.29], [2.51, 4.47, 43.3], [1.61, 6.01, 41.77], [2.51, 4.47, 40.2], [1.61, 6.01, 39.55], [2.51, 4.47, 37.99], [0.71, 4.47, 36.45], [1.61, 6.01, 36.45], [2.51, 4.47, 34.92], [1.59, 6.02, 33.33], [2.5, 4.47, 32.68], [1.66, 5.99, 31.18], [0.7, 1.38, 43.29], [2.51, 1.38, 43.3], [1.61, 2.92, 41.77], [2.51, 1.38, 40.2], [1.61, 2.92, 39.55], [2.51, 1.38, 37.99], [0.71, 1.38, 36.45], [1.61, 2.92, 36.45], [2.51, 1.38, 34.91], [1.61, 2.92, 33.35], [2.52, 1.38, 32.66], [1.58, 2.95, 31.18]], "largest_force_eV_per_A": 0.021}, "notes_on_the_results": {"known_limit": "The crystals have begun to react or mix, which the values include, where atoms have lost at least half of their shortest bonds to their own crystal and are bonded to the other: 3 O of KCuO₂ (from Cu to W) and 2 Cu of KCuO₂ (from O to W). Against measurements of liquid metals on crystals with a gap, this method's works of separation did worse than predicting no change. They are those of ideal, clean faces, and can be many times the measured ones, above all on diamond, SiC and nitrides. Our DFT code often warns that a k-mesh, which is shifted off Γ, lacks the crystal's symmetry. For 107 bulk crystals with that warning, the HSE06 gaps were within 0.1 eV of VASP's. Its effect on the slabs is untested.", "warnings": ["The Fermi level has reached r²SCAN's own conduction band, whose carriers hold it back, so the barriers are less sure. The edges are read just behind the relaxed atoms.", "The interface has rearranged, moving an atom of O in KCuO₂ by 3.0 Å. The work includes that, and another search could end elsewhere."]}, "run_times": ["structure search with the learned potential PET-MAD and D3 (96 atoms): 338 s on 16 vCPUs (AMD EPYC).", "r²SCAN+rVV10 potentials and edges of a bulk crystal in our DFT code (8 atoms): 5 s on 16 vCPUs (AMD EPYC).", "HSE06 band edges of a bulk crystal in our DFT code (8 atoms): 12 s on 16 vCPUs (AMD EPYC).", "r²SCAN+rVV10 relaxation of a slab in our DFT code, 3 runs (48 to 96 atoms): 28 to 363 s each on 16 vCPUs (AMD EPYC, Intel Xeon).", "r²SCAN+rVV10 single point of a slab in our DFT code, 3 runs (48 to 96 atoms): 28 to 159 s each on 16 vCPUs (AMD EPYC, Intel Xeon)."]}